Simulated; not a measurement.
{"material": "amorphous Si₆₃Al₃₇ oxynitride with 27% N", "family": "silicate, aluminate and oxynitride glasses", "design": {"Al": 37, "Mg": 0, "Sr": 0, "La": 0, "Y": 0, "Sc": 0, "Ta": 0, "Ti": 0, "nitrogen": 27}, "nominal_atomic_percent": {"Si": 24.24, "Al": 14.24, "O": 44.91, "N": 16.61}, "method": "One small cell of this glass, which a learned potential quenched from the melt. r²SCAN in the DFT code relaxed the atoms without spin, in a cell whose volume the potential had set, and HSE06 was run on the result. A gap lies between a cell's highest filled and lowest empty levels at Γ, so tail and defect states count. The formation energy is from the elements' crystals and O₂ and N₂ molecules, with no correction. The quench is many orders of magnitude faster than any real melt's, and the glass has no hydrogen or pores, so a deposited film may be denser or lighter. This composition may crystallise, unmix or lose nitrogen when it is really melted.", "check_against_measurements": "None of these values has been checked against measurements.", "atoms_in_the_cell": {"Al": 11, "N": 13, "O": 35, "Si": 19}, "shows_crystalline_order": false, "formation_energy_ev_per_atom": -2.39, "r2scan_gap_ev": 3.944, "hse06_gap_ev": 4.905, "relaxation": {"converged": true, "steps": 6, "energy_change_ev": -0.113, "largest_force_left_ev_per_angstrom": 0.05}, "structure_from_the_learned_potential": {"cubic_cell_side_angstrom": 9.928, "positions_angstrom": {"Al": [[4.552, 3.831, 7.112], [6.547, 3.311, 8.993], [8.662, 1.453, 7.424], [0.925, 5.954, 4.03], [0.734, 7.242, 9.361], [1.749, 8.497, 1.757], [4.602, 6.885, 5.411], [5.17, 2.87, 1.435], [6.381, 0.082, 0.245], [3.262, 0.732, 2.554], [9.341, 9.834, 9.633]], "N": [[8.708, 5.46, 6.88], [8.426, 3.065, 8.601], [9.547, 7.936, 7.913], [4.966, 9.911, 6.516], [4.505, 6.454, 1.895], [4.115, 7.407, 7.231], [5.09, 9.624, 8.959], [4.794, 8.237, 4.197], [0.96, 3.319, 7.107], [7.264, 6.324, 1.641], [6.8, 7.617, 7.453], [3.496, 2.136, 1.456], [1.124, 2.877, 9.824]], "O": [[8.49, 2.627, 6.144], [1.976, 6.954, 2.828], [3.488, 8.995, 1.865], [3.534, 4.844, 8.074], [2.435, 4.594, 1.583], [2.909, 1.419, 8.115], [5.664, 4.358, 0.275], [9.545, 5.735, 2.936], [5.961, 8.797, 1.79], [8.466, 9.355, 5.868], [0.968, 2.561, 2.469], [7.896, 8.923, 0.522], [9.625, 6.167, 0.301], [8.999, 1.317, 0.657], [1.321, 4.385, 4.638], [6.12, 5.979, 5.465], [4.122, 0.905, 4.001], [1.447, 1.773, 4.906], [6.231, 4.602, 7.577], [2.291, 7.036, 0.388], [5.273, 2.402, 7.975], [1.547, 0.095, 2.836], [7.871, 0.101, 8.245], [5.707, 4.044, 2.644], [1.454, 6.364, 7.767], [3.143, 5.905, 5.603], [0.481, 7.026, 5.334], [8.18, 8.467, 3.229], [3.462, 3.167, 5.931], [9.131, 0.901, 3.774], [0.304, 0.912, 8.173], [6.282, 1.851, 0.469], [6.606, 0.366, 4.342], [0.676, 8.835, 0.409], [8.648, 3.923, 1.19]], "Si": [[7.461, 8.022, 1.835], [5.829, 5.335, 1.669], [9.167, 3.795, 7.094], [5.088, 9.855, 4.81], [8.851, 5.516, 1.534], [4.664, 8.048, 2.53], [3.038, 6.13, 7.25], [5.252, 8.528, 7.629], [2.068, 3.023, 1.329], [1.872, 3.229, 5.588], [0.71, 1.368, 3.53], [9.312, 2.815, 0.197], [1.454, 2.145, 8.302], [8.156, 8.638, 7.337], [2.838, 6.126, 1.607], [0.06, 6.687, 6.826], [4.474, 0.926, 7.895], [8.094, 9.724, 4.299], [6.965, 5.921, 6.847]]}}, "structure_relaxed_by_dft": {"cubic_cell_side_angstrom": 9.928, "positions_angstrom": {"Al": [[4.553, 3.829, 7.092], [6.558, 3.333, 8.977], [8.684, 1.449, 7.417], [0.935, 5.944, 4.039], [0.736, 7.24, 9.36], [1.76, 8.511, 1.755], [4.573, 6.853, 5.418], [5.182, 2.887, 1.457], [6.367, 0.072, 0.254], [3.266, 0.757, 2.558], [9.344, 9.861, 9.664]], "N": [[8.706, 5.446, 6.855], [8.436, 3.049, 8.599], [9.549, 7.931, 7.905], [4.943, 9.912, 6.512], [4.499, 6.452, 1.914], [4.117, 7.379, 7.241], [5.094, 9.621, 8.954], [4.776, 8.224, 4.218], [0.957, 3.302, 7.081], [7.273, 6.321, 1.653], [6.792, 7.629, 7.4], [3.492, 2.167, 1.463], [1.114, 2.891, 9.823]], "O": [[8.484, 2.61, 6.139], [1.977, 6.963, 2.815], [3.504, 9.016, 1.872], [3.521, 4.818, 8.066], [2.42, 4.613, 1.58], [2.92, 1.441, 8.127], [5.697, 4.347, 0.296], [9.554, 5.735, 2.938], [5.965, 8.784, 1.812], [8.475, 9.383, 5.878], [0.943, 2.597, 2.458], [7.894, 8.924, 0.538], [9.627, 6.165, 0.296], [8.994, 1.332, 0.691], [1.302, 4.356, 4.609], [6.08, 5.931, 5.474], [4.18, 0.926, 3.968], [1.473, 1.768, 4.871], [6.236, 4.609, 7.593], [2.309, 7.062, 0.38], [5.292, 2.4, 7.968], [1.545, 0.131, 2.8], [7.898, 0.098, 8.26], [5.671, 4.072, 2.674], [1.438, 6.33, 7.771], [3.11, 5.885, 5.612], [0.472, 7.017, 5.338], [8.198, 8.467, 3.23], [3.475, 3.151, 5.905], [9.129, 0.906, 3.768], [0.313, 0.925, 8.202], [6.267, 1.832, 0.503], [6.606, 0.332, 4.339], [0.667, 8.829, 0.409], [8.648, 3.93, 1.197]], "Si": [[7.459, 8.016, 1.853], [5.838, 5.34, 1.681], [9.163, 3.782, 7.079], [5.081, 9.845, 4.811], [8.864, 5.512, 1.54], [4.657, 8.046, 2.554], [3.032, 6.11, 7.249], [5.237, 8.516, 7.618], [2.06, 3.039, 1.323], [1.885, 3.225, 5.569], [0.703, 1.393, 3.51], [9.307, 2.827, 0.2], [1.463, 2.166, 8.303], [8.152, 8.639, 7.337], [2.831, 6.134, 1.599], [0.06, 6.682, 6.829], [4.48, 0.931, 7.892], [8.103, 9.72, 4.304], [6.962, 5.908, 6.824]]}}, "run_times": ["a learned potential's quench at 7 K/ps in LAMMPS, 4 melts to a run, 4 runs (400 to 403 atoms): 4,455 to 4,925 s each on 4 vCPUs (AMD EPYC).", "a learned potential's quench of 6 small cells in LAMMPS (78 atoms): 230 s on 4 vCPUs (AMD EPYC).", "r²SCAN relaxation, 6 runs (78 atoms): 15 to 64 s each on 16 vCPUs (Intel Xeon).", "r²SCAN single point, 6 runs (78 atoms): 6 to 14 s each on 16 vCPUs (AMD EPYC, Intel Xeon).", "HSE06 single point, 6 runs (78 atoms): 10 to 46 s each on 16 vCPUs (AMD EPYC, Intel Xeon)."]}